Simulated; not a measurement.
{"reaction": "MoF5 + SiHCl3 → Mo(SiCl3)F4 + HF", "what": "Silylation in the gas: the SiCl3 of SiHCl3 takes the place of F on Mo, and that leaves with its H.", "about": "One reaction of two uncharged molecules in the gas. The first is a precursor for atomic layer or chemical vapour deposition, a fragment of one or the product of its earlier exchanges, and the other a co-reactant, etchant, by-product or radical that it may meet. Such reactions run where doses overlap, and are only analogues of those on a surface. The reaction was listed by rule, so the same pair may react faster in another way, and its molecules may never have been made. Each is taken as a monomer, though some, such as BH3 and many of Al's, dimerise. Formulas show which atoms are joined, and no multiple bonds.", "method": {"program": "PySCF 2.15.1, in Gaussian basis sets with density fitting. Elements beyond Kr have scalar-relativistic core potentials, and lighter ones no relativity.", "search": "The learned potential OrbMol-v2 searched each molecule's shapes, conformers and spins. It sought the path from random guesses with the bonds half made, and by drawing the free molecules together, and followed each saddle down on both sides. Isomers of one complex are taken to interconvert freely.", "structures": "The lowest few forms of each molecule and the lowest path's saddles were relaxed in ωB97X-D3(BJ), in def2-TZVP with def2-SVP on C and H. So were that path's intermediates, and the reactants' complex and the deepest one where the potential binds them by over 34 kJ/mol, in one whole spin. That functional also gave the harmonic vibrations (by finite differences), the dipoles, the Mayer bond orders and the Hirshfeld charges, whose free atoms are spherical, spin-restricted Hartree–Fock ones. A structure that is marked as repeated is ωB97X-V's instead, as are its vibrations.", "energies": "Single points on those structures in def2-TZVPD, with no counterpoise correction. ωB97M-V is the main method, and each molecule has the spin that is lowest in it. Open shells are unrestricted, and so is a singlet saddle, pair's complex or molecule with a partly filled d shell, where ωB97X-D3(BJ) finds that lower. Those states were tested for stability only in that functional, from which the others start. The d⁰ molecules of Cr, Ru and Os were tested too, unless a doubt says otherwise, but are taken as open shells only where all four functionals prefer that by 8 kJ/mol or more, since exact exchange favours it. Other singlet molecules are restricted and untested. r²SCAN has no exact exchange, and usually puts barriers too low. Spin–orbit coupling is left out, but for the levels of free O, OH and halogen atoms, which are from separate first-order PBE0 runs in our DFT code.", "CCSD(T)": "On restricted Hartree–Fock orbitals with a frozen core, in def2-TZVPP, plus MP2's change on going to def2-QZVPP. It isn't extrapolated to a complete basis. Transition metals' outer s and p shells, and the d shells of Ga to Br and In to I, are correlated in these valence bases with no counterpoise correction, which overbinds their saddles and complexes (by up to 26 kJ/mol, or 39%, in a few tests in MP2).", "thermal_terms": "Ideal gases at 1 bar, of rigid rotors with unscaled harmonic vibrations, each in one conformer. The entropy of modes under about 100 cm⁻¹ is damped by Grimme's formula. All the methods share these terms.", "rates": "Transition-state theory from the free reactants over each saddle, with Eckart's tunnelling. That is in series with their meeting, as hard spheres 5 Å across, and with the products' parting, by detailed balance with such a meeting (or for a single product, with its falling apart at kT/h). They're forward rates, in the limit of high pressure, with any complex in a steady state. An error of 10 kJ/mol changes one eightfold at 300 °C. The shared entropies' error can be tenfold too, and isn't in the spread."}, "known_errors": ["Against measurements on small molecules, ωB97M-V missed three of our five marks. Its reaction enthalpies are off by 7 kJ/mol on average (8%) in 27 cases with no transition metal, which passed, and by 20 (24%) in 14 with one, which missed. Its 16 rates of abstraction are off threefold on average, which passed. Its 12 other rates are off twentyfold, and their changes between like cases by 106%, which missed. The worst are its only two of transition metals: Ti(NMe2)4 with NH3 is ten million times too slow, for no known reason, and Fe(CO)4 with H2, which changes spin, 20,000 times too fast. Its 20 activation energies are off by 7 kJ/mol (42%), which missed. In that order CCSD(T), which lacks that Ti case, is off by 6%, 16%, elevenfold, eightfold and 21%. Four more cases have no calculated rate. Nearly all the rates are of silanes and germanes, and none is of Mo, W, Ru, Rh or Ir, nor of an exchange between centres, a silylation, an addition to an oxo or a transfer of O.", "In 47 random cases with a rate, most of them small, a separate search from other random starts gave one over ten times higher in 1 (2%), by 300,000 times, and over ten times lower in 2.", "DFT refines only the potential's lowest saddle for a stage, unless that fails. "], "molecules": {"MoF5": {"spin": "doublet", "reacting_bonds": ["Mo–F 1.81 Å, order 0.96"], "charges_e": ["Mo +1.08"], "dipole_D": 0.73, "symmetry_number": 2}, "SiHCl3": {"spin": "singlet", "reacting_bonds": ["H–Si 1.47 Å, order 0.94"], "dipole_D": 0.83, "symmetry_number": 3}, "Mo(SiCl3)F4": {"spin": "doublet", "reacting_bonds": ["Mo–Si 2.50 Å, order 0.95"], "charges_e": ["Mo +0.84"], "dipole_D": 0.72, "symmetry_number": 2}, "HF": {"spin": "singlet", "reacting_bonds": ["H–F 0.93 Å, order 0.97"], "dipole_D": 1.9, "symmetry_number": 1}}, "reaction_enthalpy_at_298_K_kJ_mol": {"ωB97M-V": 75.9, "PW6B95-D3(BJ)": 70.4, "PBE0-D3(BJ)": 67.3, "r²SCAN-D4": 87.8, "CCSD(T)": 69.7, "range": "20.5 kJ/mol, 28% of their mean size", "signs": "agree"}, "of_which_zero_point_kJ_mol": -1.7, "reaction_entropy_at_298_K_J_mol_K": -21.8, "ωB97M-V_reaction_free_energy_at_1_bar_kJ_mol": {"100 °C": 84.7, "200 °C": 87.6, "300 °C": 90.5, "400 °C": 93.4}, "paths": [{"whole_spin": "doublet", "tries": 192, "path": "The lowest found. A lower one may exist.", "stages": [{"repeated": "So it was repeated in ωB97X-V, which gave any structure and vibrations here. ", "saddle_between": "the reactants' complex and the products' complex, by descents in DFT", "imaginary_mode_cm-1": "1000i", "enthalpy_over_the_free_reactants_at_298_K_kJ_mol": {"ωB97M-V": 153.7, "PW6B95-D3(BJ)": 141.3, "PBE0-D3(BJ)": 134.6, "r²SCAN-D4": 129.2, "range": "24.5 kJ/mol, 18% of their mean size", "signs": "agree"}, "of_which_zero_point_kJ_mol": -3.5, "entropy_at_298_K_J_mol_K": -176.7, "parting": ["Mo–F 2.13 Å, order 0.45", "H–Si 1.78 Å, order 0.33"], "forming": ["Mo–Si 2.83 Å, order 0.57", "H–F 1.20 Å, order 0.39"], "other_bonds_between_the_two": ["Mo–H 1.95 Å, order 0.20", "Mo–Cl 3.27 Å, order 0.14"], "charge_on_the_first_reactants_atoms_e": -0.14, "spin_on_them": 1.04, "structure_Å": "Mo 0.00 0.00 0.00; F 0.45 1.36 -1.06; F -1.55 0.43 0.92; F 1.28 1.19 1.21; F 1.22 -1.37 -0.22; F -1.08 -0.90 -1.19; Cl 1.97 -2.12 3.05; Si 0.22 -1.26 2.53; H 0.86 0.21 1.74; Cl -1.02 -2.62 1.67; Cl -0.66 -0.41 4.13"}], "lowest_complexes_found": [{"what": "the reactants' complex", "enthalpy_over_the_free_reactants_at_298_K_kJ_mol": {"ωB97M-V": -24.8, "PW6B95-D3(BJ)": -25.2, "PBE0-D3(BJ)": -21.0, "r²SCAN-D4": -25.3, "range": "4.3 kJ/mol, 18% of their mean size", "signs": "agree"}, "entropy_at_298_K_J_mol_K": -161.3, "parting": ["Mo–F 1.89 Å, order 0.82", "H–Si 1.46 Å, order 0.95"], "forming": ["Mo–Si 3.72 Å, order 0.00", "H–F 2.63 Å, order 0.00"], "other_bonds_between_the_two": ["Mo–Cl 2.69 Å, order 0.40"], "charge_on_the_first_reactants_atoms_e": -0.18, "spin_on_them": 0.99}]}], "rates": {"°C": [100, 200, 300, 400], "log10_rate_constant_cm3_per_molecule_and_s": {"ωB97M-V": [-36.9, -32.4, -29.4, -27.2], "PW6B95-D3(BJ)": [-35.2, -31.0, -28.3, -26.3], "PBE0-D3(BJ)": [-34.3, -30.3, -27.6, -25.7], "r²SCAN-D4": [-33.5, -29.7, -27.1, -25.3], "range": [3.4, 2.7, 2.3, 1.9]}, "ωB97M-V_log10_chance_per_collision": [-27.3, -22.8, -19.9, -17.8], "ωB97M-V_limited_at_300_°C_by": "a saddle", "ωB97M-V_tunnelling_factor_at_the_highest_saddle": [2.0, 1.5, 1.3, 1.2]}, "run_times": ["search over shapes, conformers and spins, with the learned potential OrbMol-v2, 4 runs (2 to 9 atoms): 12 to 28 s each on 4 vCPUs (AMD EPYC, Intel Xeon).", "ωB97X-D3(BJ) relaxations and vibrations, and single points in four functionals, in PySCF, 2 runs (6 to 9 atoms): 1,001 to 1,702 s each on 16 vCPUs (AMD EPYC).", "ωB97X-D3(BJ) relaxations and vibrations, and single points in four functionals, in PySCF (5 atoms): 83 s on 8 vCPUs (Intel Xeon).", "ωB97X-D3(BJ) relaxations and vibrations, and single points in four functionals, in PySCF (2 atoms): 10 s on 4 vCPUs (AMD EPYC).", "search for a reaction's path, with the learned potential OrbMol-v2, 2 runs (11 atoms): 311 to 422 s each on 16 vCPUs (AMD EPYC).", "ωB97X-D3(BJ) saddle search and vibrations, and single points in four functionals, in PySCF (11 atoms): 8,863 s on 16 vCPUs (AMD EPYC).", "ωB97X-V saddle search and vibrations, and single points in four functionals, in PySCF (11 atoms): 9,997 s on 32 vCPUs (AMD EPYC).", "ωB97X-D3(BJ) relaxation of a complex, its vibrations, and single points in four functionals, in PySCF (11 atoms): 2,073 s on 16 vCPUs (AMD EPYC).", "CCSD(T) in a triple-zeta basis, and MP2 in that and a quadruple-zeta one, in PySCF (6 atoms): 2,412 s on 16 vCPUs (AMD EPYC).", "CCSD(T) in a triple-zeta basis, and MP2 in that and a quadruple-zeta one, in PySCF, 2 runs (2 to 5 atoms): 4 to 143 s each on 4 vCPUs (AMD EPYC).", "CCSD(T) in a triple-zeta basis, and MP2 in that and a quadruple-zeta one, in PySCF (9 atoms): 13,350 s on 32 vCPUs (AMD EPYC)."]}